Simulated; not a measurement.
{"material": "P4/nmm ZrSiS(001) on P4/nmm LaOCl(001)", "family": "metals on semiconductors and insulators", "design": {"substrate": "LaOCl", "film": "ZrSiS", "fit": 1}, "method": "One abrupt interface between two stoichiometric slabs in vacuum, at 0 K, with the film strained to the substrate. Indices are on the axes of each space group's standard setting. Each crystal was relaxed beforehand in r²SCAN+rVV10 in VASP. The learned potential PET-MAD ranked its faces and endings, and with D3 chose the arrangement, and but for magnetic metals and some other magnets set the film's thinning and inner displacements and each slab's far face, which DFT holds as they are. r²SCAN+rVV10 in our DFT code (PAW, 480 eV, dipole correction) relaxed up to 6 Å on each side of the interface, and the same atoms of each slab alone, for up to three pairs of endings. The values are those of the pair with the highest work of separation less the cost of its two cuts, which is the potential's less what the bare slabs gain in DFT. Band edges are those of the unstrained bulk crystals in HSE06, plus any spin–orbit shift from r²SCAN in VASP, lined up by the atoms' potentials in each slab's middle, and followed to the interface along any field there.", "check_against_measurements": {"summary": "The barriers were compared with published measurements on 249 pairs, whatever face was measured and with a pair's two barriers related by its measured gap, and were 0.45 eV off for electrons and 0.53 for holes (root mean square), with the largest misses on wide gaps. Their differences between two substrates under one metal beat predicting none, though for electrons only narrowly without the gaps of over 5 eV, but those between two metals on one substrate didn't: they were 0.44 eV off against 0.38, though 70% of those measured at 0.2 eV or more had the right sign. The works were compared with those of 62 pairs, mostly from liquid drops on ceramics or glass and then raised by 28% (the median by which the solid metals' calculated surface energies exceed their liquids' measured surface tensions), and were 0.76 J/m² too high on average, most of all on nitrides, SiC and diamond, and their differences were worse than predicting none (1.04 against 0.54 J/m²). The dipole is unchecked. Where two metals' barriers were calculated to differ by 0.65 eV or more, the measured difference was typically a third of that, so a ranking of metals is the calculation's, and may not hold in real contacts. The 25 electron barriers that were calculated at 0.6 eV or less, with 1.5 eV or more for holes, were 0.5 eV too low on average. About a fifth of the library was added after this comparison: most of its magnets, ordered alloys and semimetals, every crystal of over 24 atoms, and those with Pr, Nd or a noble gas. Eleven electron barriers with those metals, seven of them Cr's, were then 0.77 eV off, or 0.43 without Cr on BN, which was 2.2 eV too low. Three more were stopped unfinished.", "properties": {"electron barrier": {"bar": "missed, with an error in a change of substrate of 0.63 eV, against a bar of 0.40 and 1.31 for predicting no change", "least_change_taken_as_resolved": "0.65 eV"}, "hole barrier": {"bar": "missed, with an error in a change of substrate of 0.80 eV, against a bar of 0.40 and 1.71 for predicting no change", "least_change_taken_as_resolved": "0.8 eV"}}, "failed": {"a barrier's change between two metals on one substrate": "an error of 0.44 eV, against a bar of 0.40 and 0.38 for predicting no change", "work of separation": "an error in a change of 1.04 J/m², against a bar of 0.45 and 0.54 for predicting no change"}}, "known_limit": "Against measurements of liquid metals on crystals with a gap, this method's works of separation did worse than predicting no change. They are those of ideal, clean faces, and can be many times the measured ones, above all on diamond, SiC and nitrides.", "warnings": ["Nothing tests how far the two crystals would react in time, or whether this interface could be grown. Other faces, endings or oxygen contents can give very different values."], "caution": "Some of these results are doubtful; see the notes after them.", "substrate": {"formula": "LaOCl", "space_group": "P4/nmm", "lattice_lengths_A": [4.099, 4.099, 6.889], "face": "(001)", "cells_in_the_ending": 1, "outer_planes_before_relaxing": "Cl, La at 1.3 Å, O₂ at 2.5 Å", "on_the_relaxed_bare_face": "each element's outermost atom lies at a depth of 0.0 Å for Cl, 1.4 Å for La and 2.6 Å for O", "hse06_gap_eV": 5.6, "r2scan_rvv10_gap_without_spin_orbit_coupling_eV": 4.47, "spin_orbit_coupling_included": true, "bare_ionisation_energy_eV": 8.01, "bare_electron_affinity_eV": 2.41}, "film": {"formula": "ZrSiS", "space_group": "P4/nmm", "lattice_lengths_A": [3.544, 3.544, 8.116], "face": "(001)", "cells_in_the_ending": 1, "outer_planes_before_relaxing": "S, Zr at 0.9 Å", "on_the_relaxed_bare_face": "each element's outermost atom lies at a depth of 0.0 Å for S, 0.9 Å for Zr and 3.1 Å for Si", "note": "The lattice lengths are the unstrained crystal's, and the bare levels the strained film's.", "bare_work_function_eV": 4.91}, "fit": "5 cells of ZrSiS(001) on 4 of LaOCl(001), with [2-10] along [100], in 67.2 Å² and 132 atoms; the film is strained by +3.5% and +3.5% in the plane and −2.0% along its normal", "values": {"electron_barrier_eV": 2.49, "hole_barrier_eV": 3.11, "work_of_separation_J_per_m2": 0.23, "shortest_distance_across_A": 3.29, "interface_dipole_eV": 0.0}, "standard_errors": {}, "definitions": {"electron_barrier_eV": "The substrate's conduction edge less the Fermi level.", "hole_barrier_eV": "The Fermi level less the substrate's valence edge.", "work_of_separation_J_per_m2": "The energy to part the interface into two relaxed slabs, with the film still strained.", "shortest_distance_across_A": "The shortest distance between an atom of the substrate and one of the film.", "interface_dipole_eV": "How far joining raises the film's levels against the substrate's, from where a common vacuum level puts them."}, "search": ["the learned potential PET-MAD, with D3's dispersion, relaxed 32 placings, and has a work of separation of 0.24 J/m² for this one", "LaOCl ends, before relaxing and in one cell of its face, in Cl, La at 1.3 Å, O₂ at 2.5 Å", "ZrSiS ends, before relaxing and in one cell of its face, in S, Zr at 0.9 Å"], "other_endings": [], "bonding": "shortest distance across 3.29 Å (S–Cl, the film's atom first); contacts within 1.17 times their covalent radii and 0.7 Å of both atoms' shortest: none", "structure": {"cell_A": [[8.198, 0.0, 0.0], [0.0, 8.198, 0.0], [0.0, 0.0, 50.4]], "symbols": "Cl La O O La Cl Cl La O O La Cl Cl La O O La Cl Cl La O O La Cl Cl La O O La Cl Cl La O O La Cl Cl La O O La Cl Cl La O O La Cl Cl La O O La Cl Cl La O O La Cl Cl La O O La Cl Cl La O O La Cl S Zr Si Si Zr S S Zr Si Si Zr S S Zr Si Si Zr S S Zr Si Si Zr S S Zr Si Si Zr S S Zr Si Si Zr S S Zr Si Si Zr S S Zr Si Si Zr S S Zr Si Si Zr S S Zr Si Si Zr S", "substrate_atoms": 72, "positions_from_the_learned_potential_A": [[2.05, 0.0, 7.24], [0.0, 2.05, 8.66], [0.01, 0.0, 9.87], [2.05, 2.05, 9.87], [2.05, 0.0, 11.08], [0.0, 2.05, 12.43], [2.05, 0.0, 14.24], [0.0, 2.05, 15.57], [0.0, 0.0, 16.78], [2.05, 2.05, 16.78], [2.05, 0.0, 17.99], [0.0, 2.05, 19.32], [2.05, 0.0, 21.12], [8.19, 2.04, 22.49], [0.0, 8.18, 23.68], [2.04, 2.05, 23.68], [2.05, 8.19, 24.91], [8.13, 1.96, 26.19], [2.05, 4.1, 7.24], [0.0, 6.15, 8.66], [0.01, 4.1, 9.87], [2.05, 6.15, 9.87], [2.05, 4.1, 11.08], [0.0, 6.15, 12.43], [2.05, 4.1, 14.24], [0.0, 6.15, 15.57], [0.0, 4.1, 16.78], [2.05, 6.15, 16.78], [2.05, 4.1, 17.99], [0.0, 6.15, 19.32], [2.05, 4.1, 21.12], [0.01, 6.15, 22.48], [0.0, 4.09, 23.68], [2.07, 6.15, 23.68], [2.05, 4.09, 24.9], [0.11, 6.08, 26.21], [6.15, 0.0, 7.24], [4.1, 2.05, 8.66], [4.1, 0.0, 9.87], [6.15, 2.05, 9.87], [6.15, 0.0, 11.08], [4.1, 2.05, 12.43], [6.15, 0.0, 14.24], [4.1, 2.05, 15.57], [4.1, 0.0, 16.78], [6.15, 2.05, 16.78], [6.15, 0.0, 17.99], [4.1, 2.05, 19.32], [6.15, 0.0, 21.12], [4.09, 2.05, 22.48], [4.1, 0.01, 23.68], [6.13, 2.05, 23.68], [6.14, 0.0, 24.9], [3.97, 2.1, 26.26], [6.15, 4.1, 7.24], [4.1, 6.15, 8.66], [4.1, 4.1, 9.87], [6.15, 6.15, 9.87], [6.15, 4.1, 11.08], [4.1, 6.15, 12.43], [6.15, 4.1, 14.24], [4.1, 6.15, 15.57], [4.1, 4.1, 16.78], [6.15, 6.15, 16.78], [6.15, 4.1, 17.99], [4.1, 6.15, 19.32], [6.15, 4.1, 21.12], [4.1, 6.16, 22.47], [4.1, 4.11, 23.7], [6.16, 6.15, 23.69], [6.15, 4.11, 24.89], [4.19, 6.26, 26.28], [7.82, 0.45, 43.16], [2.08, 7.83, 42.26], [1.26, 1.27, 40.13], [0.44, 7.0, 40.13], [7.82, 0.44, 37.99], [2.08, 7.82, 37.15], [7.82, 0.44, 35.21], [2.08, 7.82, 34.37], [1.26, 1.27, 32.23], [0.44, 7.01, 32.23], [7.82, 0.45, 30.1], [2.07, 7.84, 29.12], [1.26, 5.36, 43.16], [3.72, 4.55, 42.26], [2.9, 6.18, 40.13], [2.08, 3.72, 40.13], [1.26, 5.36, 37.99], [3.72, 4.54, 37.15], [1.26, 5.36, 35.21], [3.72, 4.54, 34.37], [2.9, 6.19, 32.22], [2.08, 3.73, 32.23], [1.26, 5.37, 30.1], [3.7, 4.51, 29.19], [4.54, 7.0, 43.16], [7.0, 6.19, 42.26], [6.18, 7.82, 40.13], [5.36, 5.36, 40.13], [4.54, 7.0, 37.99], [7.0, 6.18, 37.15], [4.54, 7.0, 35.21], [7.0, 6.18, 34.37], [6.18, 7.82, 32.23], [5.35, 5.37, 32.23], [4.54, 7.0, 30.08], [6.96, 6.18, 29.22], [6.18, 3.73, 43.16], [0.44, 2.91, 42.26], [7.82, 4.54, 40.13], [7.0, 2.08, 40.13], [6.18, 3.72, 37.99], [0.44, 2.9, 37.15], [6.18, 3.72, 35.21], [0.44, 2.9, 34.37], [7.82, 4.55, 32.24], [7.0, 2.08, 32.23], [6.18, 3.73, 30.11], [0.46, 2.95, 29.24], [2.9, 2.09, 43.16], [5.36, 1.27, 42.26], [4.54, 2.9, 40.13], [3.72, 0.44, 40.13], [2.9, 2.08, 37.99], [5.36, 1.26, 37.15], [2.9, 2.08, 35.21], [5.36, 1.26, 34.37], [4.54, 2.9, 32.23], [3.72, 0.44, 32.22], [2.91, 2.09, 30.09], [5.41, 1.23, 29.19]], "relaxed_positions_A": [[2.05, 0.0, 7.24], [0.0, 2.05, 8.66], [0.01, 0.0, 9.87], [2.05, 2.05, 9.87], [2.05, 0.0, 11.08], [0.0, 2.05, 12.43], [2.05, 0.0, 14.24], [0.0, 2.05, 15.57], [0.0, 0.0, 16.78], [2.05, 2.05, 16.78], [2.05, 0.0, 17.99], [0.0, 2.05, 19.32], [2.05, 0.0, 21.12], [8.2, 2.04, 22.46], [0.0, 8.18, 23.66], [2.04, 2.04, 23.66], [2.05, 8.19, 24.89], [8.12, 1.94, 26.19], [2.05, 4.1, 7.24], [0.0, 6.15, 8.66], [0.01, 4.1, 9.87], [2.05, 6.15, 9.87], [2.05, 4.1, 11.08], [0.0, 6.15, 12.43], [2.05, 4.1, 14.24], [0.0, 6.15, 15.57], [0.0, 4.1, 16.78], [2.05, 6.15, 16.78], [2.05, 4.1, 17.99], [0.0, 6.15, 19.32], [2.05, 4.1, 21.12], [0.01, 6.14, 22.46], [-0.0, 4.09, 23.66], [2.07, 6.14, 23.66], [2.05, 4.09, 24.87], [0.12, 6.08, 26.22], [6.15, 0.0, 7.24], [4.1, 2.05, 8.66], [4.1, 0.0, 9.87], [6.15, 2.05, 9.87], [6.15, 0.0, 11.08], [4.1, 2.05, 12.43], [6.15, 0.0, 14.24], [4.1, 2.05, 15.57], [4.1, 0.0, 16.78], [6.15, 2.05, 16.78], [6.15, 0.0, 17.99], [4.1, 2.05, 19.32], [6.15, 0.0, 21.12], [4.09, 2.05, 22.45], [4.1, 0.0, 23.66], [6.13, 2.05, 23.66], [6.15, -0.0, 24.87], [3.98, 2.1, 26.25], [6.15, 4.1, 7.24], [4.1, 6.15, 8.66], [4.1, 4.1, 9.87], [6.15, 6.15, 9.87], [6.15, 4.1, 11.08], [4.1, 6.15, 12.43], [6.15, 4.1, 14.24], [4.1, 6.15, 15.57], [4.1, 4.1, 16.78], [6.15, 6.15, 16.78], [6.15, 4.1, 17.99], [4.1, 6.15, 19.32], [6.15, 4.1, 21.12], [4.1, 6.15, 22.45], [4.1, 4.11, 23.67], [6.16, 6.14, 23.67], [6.15, 4.1, 24.87], [4.19, 6.26, 26.28], [7.82, 0.46, 43.24], [2.08, 7.84, 42.35], [1.26, 1.28, 40.21], [0.44, 7.01, 40.21], [7.82, 0.45, 38.08], [2.08, 7.83, 37.24], [7.82, 0.46, 35.29], [2.08, 7.83, 34.45], [1.27, 1.28, 32.29], [0.44, 7.02, 32.29], [7.82, 0.46, 30.16], [2.07, 7.85, 29.17], [1.26, 5.38, 43.24], [3.72, 4.56, 42.35], [2.9, 6.2, 40.21], [2.08, 3.73, 40.21], [1.26, 5.37, 38.08], [3.72, 4.55, 37.24], [1.26, 5.37, 35.29], [3.72, 4.56, 34.45], [2.9, 6.2, 32.28], [2.08, 3.74, 32.29], [1.26, 5.38, 30.15], [3.71, 4.52, 29.23], [4.54, 7.02, 43.24], [7.0, 6.2, 42.35], [6.18, 7.84, 40.21], [5.36, 5.37, 40.21], [4.54, 7.01, 38.08], [7.0, 6.19, 37.24], [4.54, 7.01, 35.29], [7.0, 6.2, 34.45], [6.18, 7.83, 32.29], [5.35, 5.38, 32.29], [4.54, 7.01, 30.14], [6.96, 6.19, 29.26], [6.18, 3.74, 43.24], [0.44, 2.92, 42.35], [7.82, 4.56, 40.21], [7.0, 2.09, 40.21], [6.18, 3.73, 38.08], [0.44, 2.91, 37.24], [6.18, 3.73, 35.29], [0.44, 2.92, 34.45], [7.82, 4.56, 32.29], [7.0, 2.09, 32.29], [6.18, 3.74, 30.17], [0.46, 2.97, 29.27], [2.9, 2.1, 43.24], [5.36, 1.28, 42.35], [4.54, 2.92, 40.21], [3.72, 0.45, 40.21], [2.9, 2.09, 38.08], [5.36, 1.27, 37.24], [2.9, 2.09, 35.29], [5.36, 1.28, 34.45], [4.54, 2.91, 32.29], [3.72, 0.45, 32.28], [2.9, 2.1, 30.15], [5.41, 1.25, 29.23]], "largest_force_eV_per_A": 0.061}, "notes_on_the_results": {"warnings": ["ZrSiS has few states at its Fermi level, which its faces, strain or doping can therefore move, and it's calculated without spin–orbit coupling."]}, "run_times": ["structure search with the learned potential PET-MAD and D3 (132 atoms): 141 s on 16 vCPUs (Intel Xeon).", "r²SCAN+rVV10 potentials and edges of a bulk crystal in our DFT code (6 atoms): 6 s on 16 vCPUs (AMD EPYC).", "HSE06 band edges of a bulk crystal in our DFT code (6 atoms): 8 s on 16 vCPUs (AMD EPYC).", "r²SCAN+rVV10 relaxation of a slab in our DFT code, 3 runs (60 to 132 atoms): 34 to 444 s each on 16 vCPUs (Intel Xeon).", "r²SCAN+rVV10 single point of a slab in our DFT code (132 atoms): 361 s on 60 vCPUs (AMD EPYC).", "r²SCAN+rVV10 single point of a slab in our DFT code, 2 runs (60 to 72 atoms): 71 to 259 s each on 16 vCPUs (Intel Xeon)."]}